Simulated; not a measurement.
{"material": "R-3m SrZrN₂(10-14) on Fm-3m CaO(100)", "family": "junctions of semiconductors and insulators", "design": {"substrate": "CaO", "film": "SrZrN2", "fit": 1}, "method": "One abrupt interface between two stoichiometric slabs in vacuum, at 0 K, with the film strained to the substrate. The bulk runs that line the slabs up are on that build too, but HSE06's edges are from an earlier one, and keep the places that they have there against the middle of r²SCAN+rVV10's gap. Indices are on the axes of each space group's standard setting. Each crystal was relaxed beforehand in r²SCAN+rVV10 in VASP. The learned potential PET-MAD ranked its faces and endings, and with D3 chose the arrangement, and but for magnetic metals and some other magnets set the film's thinning and inner displacements and each slab's far face, which DFT at first holds as they are. On earlier builds of our DFT code (PAW, 480 eV, dipole correction), r²SCAN+rVV10 first relaxed up to 6 Å on each side of the interface, and the same atoms of each slab alone, for up to three pairs of endings. The reported pair is the one that then had the highest work of separation less the cost of its two cuts, which is the potential's less what the bare slabs gain in DFT. Our DFT code's own optimiser moved every atom of the film, in the joined cell and alone, and the substrate's outer layers in the joined cell. The bare substrate stayed as it was. In the joined cell and the film alone the film also started from the evenly strained crystal's heights, and the lower result counts. Band edges are those of the unstrained bulk crystals in HSE06, plus any spin–orbit shift, lined up by the atoms' potentials in each slab's middle, and followed to the interface along any field there. The spin–orbit shifts of SrZrN₂ are from r²SCAN in VASP.", "check_against_measurements": {"summary": "The valence offsets were compared with published measurements on 103 pairs, whatever face was measured, and the conduction offsets on 40, many of them derived from measured gaps. They were 0.91 and 0.93 eV off (root mean square). Half of the valence offsets were within 0.38 eV, but 19 missed by over 1 eV, and the worst by 3.9 eV. Sorted afterwards, those with a face that is said to be made neutral by a partly filled plane, or with a warning of a field, did no better than predicting no change, and those with a gap of over 6 eV were about 1.2 eV off. The work and the dipole are unchecked. About a fifth of the library was added after this comparison: most of its magnets, ordered alloys and semimetals, every crystal of over 24 atoms, and those with Pr, Nd or a noble gas.", "properties": {"valence offset": {"bar": "missed, with a mean error in a change of 0.92 eV, against a bar of 0.35 and 1.76 for predicting no change", "least_change_taken_as_resolved": "0.95 eV"}, "conduction offset": {"bar": "missed, with a mean error in a change of 0.70 eV, against a bar of 0.35 and 1.42 for predicting no change", "least_change_taken_as_resolved": "0.95 eV"}}}, "known_limit": "Our DFT code often warns that a k-mesh, which is shifted off Γ, lacks the crystal's symmetry. For 107 bulk crystals with that warning, the HSE06 gaps were within 0.1 eV of VASP's. Its effect on the slabs is untested.", "warnings": ["Nothing tests how far the two crystals would react in time, or whether this interface could be grown. Other faces, endings or oxygen contents can give very different values."], "caution": "Some of these results are doubtful; see the notes after them.", "substrate": {"formula": "CaO", "space_group": "Fm-3m", "lattice_lengths_A": [4.793, 4.793, 4.793], "face": "(100)", "cells_in_the_ending": 1, "outer_planes_before_relaxing": "CaO, CaO at 2.4 Å", "on_the_relaxed_bare_face": "each element's outermost atom lies at a depth of 0.0 Å for Ca and 0.0 Å for O", "hse06_gap_eV": 5.31, "r2scan_rvv10_gap_without_spin_orbit_coupling_eV": 4.16, "spin_orbit_coupling_included": false, "bare_ionisation_energy_eV": 5.17, "bare_electron_affinity_eV": -0.14}, "film": {"formula": "SrZrN2", "space_group": "R-3m", "lattice_lengths_A": [3.37, 3.37, 17.731], "face": "(10-14)", "cells_in_the_ending": 1, "outer_planes_before_relaxing": "SrZrN, N at 0.3 Å, SrZrN at 2.5 Å, N at 2.8 Å", "on_the_relaxed_bare_face": "each element's outermost atom lies at a depth of 0.0 Å for Sr, 0.3 Å for N and 0.5 Å for Zr", "note": "The lattice lengths are the unstrained crystal's, and the bare levels the strained film's.", "hse06_gap_eV": 1.15, "r2scan_rvv10_gap_without_spin_orbit_coupling_eV": 0.6, "spin_orbit_coupling_included": true, "bare_ionisation_energy_eV": 3.12, "bare_electron_affinity_eV": 1.97}, "fit": "1 cell of SrZrN₂(10-14) on 2 of CaO(100), with [1-210] along [011], in 23.0 Å² and 72 atoms; the film is strained by +0.6% and −4.2% in the plane, and started at +1.2% along its normal", "values": {"valence_offset_eV": 2.37, "conduction_offset_eV": -1.79, "work_of_separation_J_per_m2": 1.7, "shortest_distance_across_A": 2.41, "interface_dipole_eV": 0.32, "alignment": "straddling (type I), with the lower conduction edge in SrZrN₂ and the higher valence edge in SrZrN₂"}, "standard_errors": {}, "definitions": {"valence_offset_eV": "The film's valence edge less the substrate's.", "conduction_offset_eV": "The film's conduction edge less the substrate's.", "work_of_separation_J_per_m2": "The energy to part the interface into two relaxed slabs, with the film still strained.", "shortest_distance_across_A": "The shortest distance between an atom of the substrate and one of the film.", "interface_dipole_eV": "How far joining raises the film's levels against the substrate's, from where a common vacuum level puts them."}, "search": ["the learned potential PET-MAD, with D3's dispersion, relaxed 32 placings, and has a work of separation of 1.81 J/m² for this one", "CaO ends, before relaxing and in one cell of its face, in CaO, CaO at 2.4 Å", "SrZrN₂ ends, before relaxing and in one cell of its face, in SrZrN, N at 0.3 Å, SrZrN at 2.5 Å, N at 2.8 Å"], "other_endings": [], "bonding": "shortest distance across 2.41 Å (N–Ca, the film's atom first); contacts within 1.17 times their covalent radii and 0.7 Å of both atoms' shortest: N–Ca 8.7 per nm² at 2.41–2.62 Å, Zr–O 4.4 per nm² at 2.46 Å, Sr–O 4.4 per nm² at 2.47 Å", "structure": {"cell_A": [[3.389, 0.0, 0.0], [0.0, 6.778, 0.0], [0.0, 0.0, 56.0]], "symbols": "Ca O Ca O Ca O Ca O Ca O Ca O Ca O Ca O Ca O Ca O Ca O Ca O Ca O Ca O Ca O Ca O N Sr Zr N N Sr Zr N N Sr Zr N N Sr Zr N N Sr Zr N N Sr Zr N N Sr Zr N N Sr Zr N N Sr Zr N N Sr Zr N", "substrate_atoms": 32, "positions_from_the_learned_potential_A": [[1.7, 1.69, 7.19], [3.39, 6.78, 7.22], [0.0, 6.78, 9.56], [1.69, 1.69, 9.57], [1.69, 1.69, 11.95], [0.0, 6.78, 11.95], [0.0, 6.78, 14.35], [1.69, 1.69, 14.35], [1.69, 1.69, 16.74], [0.0, 6.78, 16.74], [0.0, 6.78, 19.14], [1.69, 1.69, 19.14], [1.7, 1.7, 21.51], [3.39, 0.02, 21.54], [0.0, 0.02, 23.91], [1.7, 1.73, 24.03], [1.7, 5.08, 7.19], [3.39, 3.39, 7.22], [0.0, 3.39, 9.56], [1.69, 5.08, 9.57], [1.69, 5.08, 11.95], [0.0, 3.39, 11.95], [0.0, 3.39, 14.35], [1.69, 5.08, 14.35], [1.69, 5.08, 16.74], [0.0, 3.39, 16.74], [0.0, 3.39, 19.14], [1.69, 5.08, 19.14], [1.69, 5.08, 21.52], [0.0, 3.37, 21.55], [0.0, 3.37, 23.92], [1.69, 5.07, 23.86], [1.7, 3.33, 48.53], [0.01, 5.31, 48.81], [0.0, 1.92, 48.3], [1.7, 0.39, 48.27], [0.0, 1.85, 46.22], [1.7, 3.77, 46.04], [1.7, 0.29, 46.06], [0.0, 5.66, 45.85], [1.7, 0.34, 43.79], [0.0, 2.24, 43.59], [3.39, 5.62, 43.58], [1.7, 4.14, 43.4], [0.01, 5.58, 41.32], [1.7, 0.7, 41.13], [1.69, 4.08, 41.11], [0.01, 2.6, 40.94], [1.7, 4.04, 38.85], [0.0, 5.94, 38.66], [3.39, 2.54, 38.65], [1.7, 1.07, 38.47], [0.01, 2.51, 36.39], [1.7, 4.4, 36.19], [1.69, 1.0, 36.18], [0.01, 6.31, 36.01], [1.7, 0.97, 33.92], [0.0, 2.86, 33.73], [3.39, 6.25, 33.71], [1.7, 4.77, 33.54], [0.01, 6.21, 31.45], [1.7, 1.33, 31.26], [1.69, 4.71, 31.25], [0.01, 3.23, 31.07], [1.7, 4.69, 29.01], [0.01, 6.6, 28.82], [3.39, 3.22, 28.79], [1.7, 1.74, 28.62], [0.01, 3.18, 26.53], [1.7, 5.05, 26.32], [1.7, 1.65, 26.42], [0.0, 0.25, 26.31]], "relaxed_positions_A": [[1.7, 1.69, 7.19], [3.39, 6.78, 7.22], [0.0, 6.78, 9.56], [1.69, 1.69, 9.57], [1.69, 1.69, 11.95], [0.0, 6.78, 11.95], [0.0, 6.78, 14.35], [1.69, 1.69, 14.35], [1.69, 1.69, 16.74], [0.0, 6.78, 16.74], [0.0, 6.78, 19.14], [1.69, 1.69, 19.14], [1.69, 1.69, 21.52], [3.39, 0.02, 21.52], [-0.0, 0.02, 23.92], [1.69, 1.72, 24.0], [1.7, 5.08, 7.19], [3.39, 3.39, 7.22], [0.0, 3.39, 9.56], [1.69, 5.08, 9.57], [1.69, 5.08, 11.95], [0.0, 3.39, 11.95], [0.0, 3.39, 14.35], [1.69, 5.08, 14.35], [1.69, 5.08, 16.74], [0.0, 3.39, 16.74], [0.0, 3.39, 19.14], [1.69, 5.08, 19.14], [1.69, 5.08, 21.53], [-0.0, 3.37, 21.53], [-0.0, 3.36, 23.92], [1.69, 5.06, 23.85], [1.7, 3.18, 48.53], [0.0, 5.16, 48.81], [-0.0, 1.77, 48.29], [1.69, 0.23, 48.27], [-0.0, 1.7, 46.22], [1.69, 3.64, 46.05], [1.69, 0.13, 46.06], [0.0, 5.52, 45.86], [1.7, 0.17, 43.76], [-0.0, 2.08, 43.61], [3.39, 5.48, 43.56], [1.7, 3.99, 43.38], [0.0, 5.45, 41.31], [1.69, 0.58, 41.12], [1.69, 3.96, 41.12], [0.0, 2.48, 40.94], [1.7, 3.93, 38.85], [-0.0, 5.84, 38.67], [3.39, 2.45, 38.66], [1.7, 0.97, 38.48], [0.0, 2.42, 36.39], [1.69, 4.33, 36.21], [1.69, 0.94, 36.21], [0.0, 6.24, 36.02], [1.7, 0.91, 33.93], [-0.0, 2.82, 33.75], [3.39, 6.21, 33.75], [1.7, 4.73, 33.56], [0.0, 6.18, 31.49], [1.69, 1.31, 31.28], [1.69, 4.7, 31.3], [0.0, 3.22, 31.1], [1.69, 4.67, 29.03], [-0.0, 6.58, 28.84], [3.39, 3.22, 28.82], [1.69, 1.73, 28.63], [0.0, 3.17, 26.53], [1.69, 5.04, 26.33], [1.69, 1.65, 26.45], [0.0, 0.24, 26.31]], "largest_force_eV_per_A": 0.012}, "notes_on_the_results": {"warnings": ["The film is thin, and has vacuum above it, so one under an electrode could keep more polarisation. Where the cell is wide enough, it may have lost its field by splitting into columns that are polarised in opposite directions, in a pattern that depends on the cell and can differ between the joined cell and the film alone. The comparison with measurements had nearly rigid films, and doesn't test a freed one."]}, "run_times": ["structure search with the learned potential PET-MAD and D3 (72 atoms): 164 s on 16 vCPUs (AMD EPYC).", "r²SCAN+rVV10 potentials and edges of a bulk crystal in our DFT code, 2 runs (2 to 4 atoms): 4 to 5 s each on 16 vCPUs (AMD EPYC).", "HSE06 band edges of a bulk crystal in our DFT code, 2 runs (2 to 4 atoms): 9 to 13 s each on 16 vCPUs (AMD EPYC).", "r²SCAN+rVV10 relaxation of a slab in our DFT code, 3 runs (32 to 72 atoms): 27 to 307 s each on 16 vCPUs (AMD EPYC).", "r²SCAN+rVV10 single point of a slab in our DFT code, 3 runs (32 to 72 atoms): 12 to 78 s each on 16 vCPUs (AMD EPYC).", "r²SCAN+rVV10 single point of a slab in our DFT code, 7 runs (32 to 72 atoms): 18 to 357 s each on 8 vCPUs (AMD EPYC, Intel Xeon).", "potentials and band edges of a bulk crystal in our DFT code, in r²SCAN+rVV10, 2 runs (2 to 4 atoms): 6 to 13 s each on 16 vCPUs (AMD EPYC, Intel Xeon).", "r²SCAN+rVV10 relaxation of a slab in our DFT code, by its own optimiser, 4 runs (40 to 72 atoms): 30 to 108 s each on 32 vCPUs (AMD EPYC, Intel Xeon).", "HSE06 band edges of CaO, at listed points and over the zone, in our DFT code (2 atoms): 11 s on 16 vCPUs (AMD EPYC).", "HSE06 band edges of SrZrN₂, at listed points and over the zone, in our DFT code (4 atoms): 11 s on 16 vCPUs (AMD EPYC)."]}